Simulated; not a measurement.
{"material": "Cm ScAl₃N₄(010) [wurtzite (11-20)] on P2₁/m HfSe₃(10-1)", "family": "junctions of semiconductors and insulators", "design": {"substrate": "HfSe3", "film": "ScAl3N4", "fit": 1}, "method": "One abrupt interface between two stoichiometric slabs in vacuum, at 0 K, with the film strained to the substrate. Indices are on the axes of each space group's standard setting. Each crystal was relaxed beforehand in r²SCAN+rVV10 in VASP. The learned potential PET-MAD ranked its faces and endings, and with D3 chose the arrangement, and but for magnetic metals and some other magnets set the film's thinning and inner displacements and each slab's far face, which DFT holds as they are. r²SCAN+rVV10 in our DFT code (PAW, 480 eV, dipole correction) relaxed up to 6 Å on each side of the interface, and the same atoms of each slab alone, for up to three pairs of endings. The values are those of the pair with the highest work of separation less the cost of its two cuts, which is the potential's less what the bare slabs gain in DFT. Band edges are those of the unstrained bulk crystals in HSE06, plus any spin–orbit shift from r²SCAN in VASP, lined up by the atoms' potentials in each slab's middle, and followed to the interface along any field there.", "check_against_measurements": {"summary": "The valence offsets were compared with published measurements on 103 pairs, whatever face was measured, and the conduction offsets on 40, many of them derived from measured gaps. They were 0.91 and 0.93 eV off (root mean square). Half of the valence offsets were within 0.38 eV, but 19 missed by over 1 eV, and the worst by 3.9 eV. Sorted afterwards, those with a face that is said to be made neutral by a partly filled plane, or with a warning of a field, did no better than predicting no change, and those with a gap of over 6 eV were about 1.2 eV off. The work and the dipole are unchecked. About a fifth of the library was added after this comparison: most of its magnets, ordered alloys and semimetals, every crystal of over 24 atoms, and those with Pr, Nd or a noble gas.", "properties": {"valence offset": {"bar": "missed, with a mean error in a change of 0.92 eV, against a bar of 0.35 and 1.76 for predicting no change", "least_change_taken_as_resolved": "0.95 eV"}, "conduction offset": {"bar": "missed, with a mean error in a change of 0.70 eV, against a bar of 0.35 and 1.42 for predicting no change", "least_change_taken_as_resolved": "0.95 eV"}}}, "known_limit": "Our DFT code often warns that a k-mesh, which is shifted off Γ, lacks the crystal's symmetry. For 107 bulk crystals with that warning, the HSE06 gaps were within 0.1 eV of VASP's. Its effect on the slabs is untested.", "warnings": ["ScAl₃N₄ is a small ordered cell, which stands for a crystal whose mixed atoms are usually disordered. Its gap and band edges may differ from a random one's by a few tenths of an eV.", "Nothing tests how far the two crystals would react in time, or whether this interface could be grown. Other faces, endings or oxygen contents can give very different values."], "substrate": {"formula": "HfSe3", "space_group": "P2_1/m", "lattice_lengths_A": [5.377, 3.723, 9.495], "face": "(10-1)", "cells_in_the_ending": 1, "outer_planes_before_relaxing": "Se, Se₂ at 0.3 Å, Hf at 0.8 Å, Hf at 2.1 Å", "on_the_relaxed_bare_face": "each element's outermost atom lies at a depth of 0.0 Å for Se and 1.0 Å for Hf", "hse06_gap_eV": 0.83, "r2scan_rvv10_gap_without_spin_orbit_coupling_eV": 0.45, "spin_orbit_coupling_included": true, "bare_ionisation_energy_eV": 5.37, "bare_electron_affinity_eV": 4.54}, "film": {"formula": "ScAl3N4", "space_group": "Cm", "lattice_lengths_A": [11.554, 3.202, 5.592], "face": "(010)", "cells_in_the_ending": 1, "outer_planes_before_relaxing": "ScAl₃N₄, ScAl₃N₄ at 1.6 Å", "on_the_relaxed_bare_face": "each element's outermost atom lies at a depth of 0.0 Å for Sc, 0.1 Å for N and 0.5 Å for Al", "note": "The lattice lengths are the unstrained crystal's, and the bare levels the strained film's.", "hse06_gap_eV": 5.04, "r2scan_rvv10_gap_without_spin_orbit_coupling_eV": 4.23, "spin_orbit_coupling_included": false, "bare_ionisation_energy_eV": 6.03, "bare_electron_affinity_eV": 0.99}, "fit": "2 cells of ScAl₃N₄(010) on 3 of HfSe₃(10-1), with [101] along [101], in 114.9 Å² and 312 atoms; the film is strained by +1.7% and −0.1% in the plane and −0.4% along its normal", "values": {"valence_offset_eV": -1.93, "conduction_offset_eV": 2.28, "work_of_separation_J_per_m2": 0.77, "shortest_distance_across_A": 2.09, "interface_dipole_eV": -1.27, "alignment": "straddling (type I), with the lower conduction edge in HfSe₃ and the higher valence edge in HfSe₃"}, "standard_errors": {}, "definitions": {"valence_offset_eV": "The film's valence edge less the substrate's.", "conduction_offset_eV": "The film's conduction edge less the substrate's.", "work_of_separation_J_per_m2": "The energy to part the interface into two relaxed slabs, with the film still strained.", "shortest_distance_across_A": "The shortest distance between an atom of the substrate and one of the film.", "interface_dipole_eV": "How far joining raises the film's levels against the substrate's, from where a common vacuum level puts them."}, "search": ["the learned potential PET-MAD, with D3's dispersion, relaxed 32 placings, and has a work of separation of 0.80 J/m² for this one", "HfSe₃ ends, before relaxing and in one cell of its face, in Se, Se₂ at 0.3 Å, Hf at 0.8 Å, Hf at 2.1 Å", "ScAl₃N₄ ends, before relaxing and in one cell of its face, in ScAl₃N₄, ScAl₃N₄ at 1.6 Å", "ScAl₃N₄'s indices are on its ordered cell's axes, and its (010) is the (11-20) face of its parent wurtzite"], "other_endings": [], "bonding": "shortest distance across 2.09 Å (N–Se, the film's atom first); contacts within 1.17 times their covalent radii and 0.7 Å of both atoms' shortest: N–Se 1.7 per nm² at 2.09–2.16 Å, N–Hf 1.7 per nm² at 2.29–2.32 Å, Al–Se 3.5 per nm² at 2.46–2.74 Å, Sc–Se 2.6 per nm² at 2.82–2.97 Å", "structure": {"cell_A": [[0.0, 10.288, 0.0], [-11.169, 0.0, 0.0], [0.0, 0.0, 56.0]], "symbols": "Se Se Se Hf Hf Se Se Se Se Se Se Hf Hf Se Se Se Se Se Se Hf Hf Se Se Se Se Se Se Hf Hf Se Se Se Se Se Se Hf Hf Se Se Se Se Se Se Hf Hf Se Se Se Se Se Se Hf Hf Se Se Se Se Se Se Hf Hf Se Se Se Se Se Se Hf Hf Se Se Se Se Se Se Hf Hf Se Se Se Se Se Se Hf Hf Se Se Se Se Se Se Hf Hf Se Se Se Se Se Se Hf Hf Se Se Se Se Se Se Hf Hf Se Se Se Se Se Se Hf Hf Se Se Se Sc Al Al Al N N N N Sc Al Al Al N N N N Sc Al Al Al N N N N Sc Al Al Al N N N N Sc Al Al Al N N N N Sc Al Al Al N N N N Sc Al Al Al N N N N Sc Al Al Al N N N N Sc Al Al Al N N N N Sc Al Al Al N N N N Sc Al Al Al N N N N Sc Al Al Al N N N N Sc Al Al Al N N N N Sc Al Al Al N N N N Sc Al Al Al N N N N Sc Al Al Al N N N N Sc Al Al Al N N N N Sc Al Al Al N N N N Sc Al Al Al N N N N Sc Al Al Al N N N N Sc Al Al Al N N N N Sc Al Al Al N N N N Sc Al Al Al N N N N Sc Al Al Al N N N N", "substrate_atoms": 120, "positions_from_the_learned_potential_A": [[-6.51, 6.62, 6.75], [-4.65, 9.56, 7.07], [-6.52, 3.11, 6.96], [-4.66, 5.0, 7.72], [-6.52, 8.6, 8.81], [-4.66, 0.26, 9.21], [-6.51, 3.7, 9.25], [-4.65, 6.84, 9.71], [-6.52, 8.84, 11.73], [-4.65, 1.55, 12.06], [-6.52, 5.1, 12.07], [-4.65, 7.04, 12.52], [-6.52, 0.53, 13.79], [-4.65, 2.48, 14.24], [-6.52, 6.02, 14.25], [-4.65, 9.02, 14.58], [-6.52, 0.72, 16.65], [-4.65, 3.72, 16.98], [-6.52, 7.27, 16.99], [-4.65, 9.21, 17.44], [-6.52, 2.7, 18.71], [-4.65, 4.64, 19.16], [-6.52, 8.19, 19.17], [-4.65, 0.9, 19.5], [-6.52, 2.89, 21.57], [-4.65, 5.89, 21.9], [-6.52, 9.43, 21.91], [-4.65, 1.09, 22.36], [-6.52, 4.87, 23.63], [-4.65, 6.81, 24.08], [-6.52, 0.07, 24.09], [-4.65, 3.07, 24.42], [-6.52, 5.07, 26.54], [-4.73, 8.16, 27.0], [-6.51, 1.29, 26.77], [-4.68, 3.23, 27.18], [-6.42, 6.95, 29.1], [-4.49, 8.83, 29.52], [-6.54, 2.17, 28.93], [-4.48, 5.2, 29.14], [-2.79, 6.62, 6.75], [-0.93, 9.56, 7.07], [-2.8, 3.11, 6.96], [-0.93, 5.0, 7.72], [-2.79, 8.6, 8.81], [-0.93, 0.26, 9.21], [-2.79, 3.7, 9.25], [-0.93, 6.84, 9.71], [-2.79, 8.84, 11.73], [-0.93, 1.55, 12.06], [-2.79, 5.1, 12.07], [-0.93, 7.04, 12.52], [-2.79, 0.53, 13.79], [-0.93, 2.48, 14.24], [-2.79, 6.02, 14.25], [-0.93, 9.02, 14.58], [-2.79, 0.72, 16.65], [-0.93, 3.72, 16.98], [-2.79, 7.27, 16.99], [-0.93, 9.21, 17.44], [-2.79, 2.7, 18.71], [-0.93, 4.64, 19.16], [-2.79, 8.19, 19.17], [-0.93, 0.9, 19.5], [-2.79, 2.89, 21.57], [-0.93, 5.89, 21.9], [-2.79, 9.43, 21.91], [-0.93, 1.09, 22.36], [-2.79, 4.87, 23.63], [-0.93, 6.81, 24.08], [-2.79, 0.07, 24.09], [-0.93, 3.07, 24.42], [-2.77, 5.07, 26.39], [-0.59, 8.12, 27.25], [-2.8, 1.25, 26.87], [-0.96, 3.25, 27.26], [-2.81, 7.06, 28.33], [-1.21, 9.14, 29.31], [-2.87, 2.23, 29.01], [-1.17, 5.02, 29.35], [-10.24, 6.62, 6.75], [-8.37, 9.56, 7.07], [-10.24, 3.11, 6.96], [-8.38, 5.0, 7.72], [-10.24, 8.6, 8.81], [-8.38, 0.26, 9.21], [-10.24, 3.7, 9.25], [-8.38, 6.84, 9.71], [-10.24, 8.84, 11.73], [-8.38, 1.55, 12.06], [-10.24, 5.1, 12.07], [-8.38, 7.04, 12.52], [-10.24, 0.53, 13.79], [-8.38, 2.48, 14.24], [-10.24, 6.02, 14.25], [-8.38, 9.02, 14.58], [-10.24, 0.72, 16.65], [-8.38, 3.72, 16.98], [-10.24, 7.27, 16.99], [-8.38, 9.21, 17.44], [-10.24, 2.7, 18.71], [-8.38, 4.64, 19.16], [-10.24, 8.19, 19.17], [-8.38, 0.9, 19.5], [-10.24, 2.89, 21.57], [-8.38, 5.89, 21.9], [-10.24, 9.43, 21.91], [-8.38, 1.09, 22.36], [-10.24, 4.87, 23.63], [-8.38, 6.81, 24.08], [-10.24, 0.07, 24.09], [-8.38, 3.07, 24.42], [-10.24, 5.07, 26.59], [-8.24, 8.03, 27.54], [-10.23, 1.28, 26.9], [-8.35, 3.26, 27.21], [-10.31, 6.79, 29.06], [-8.71, 8.77, 30.0], [-10.18, 2.36, 28.99], [-8.29, 5.12, 29.65], [-1.36, 5.78, 49.25], [-3.1, 8.13, 48.67], [-1.65, 0.47, 48.8], [-3.04, 3.08, 48.75], [-3.26, 6.36, 48.96], [-1.49, 8.95, 48.87], [-3.18, 1.33, 49.15], [-1.43, 3.84, 48.88], [-9.83, 0.62, 47.58], [-0.5, 3.14, 47.44], [-9.79, 5.71, 47.49], [-0.46, 8.29, 47.44], [-0.63, 1.22, 47.45], [-9.81, 3.73, 47.43], [-0.36, 6.41, 47.57], [-9.81, 8.81, 47.39], [-1.41, 5.73, 45.92], [-3.31, 8.21, 45.8], [-1.47, 0.57, 45.84], [-3.27, 3.14, 45.81], [-3.4, 6.3, 45.85], [-1.45, 8.86, 45.84], [-3.22, 1.25, 45.91], [-1.42, 3.64, 45.82], [-9.81, 0.57, 44.27], [-0.53, 3.06, 44.27], [-9.85, 5.69, 44.27], [-0.5, 8.29, 44.27], [-0.62, 1.15, 44.27], [-9.84, 3.72, 44.27], [-0.41, 6.4, 44.27], [-9.81, 8.76, 44.27], [-1.43, 5.71, 42.67], [-3.33, 8.2, 42.67], [-1.47, 0.55, 42.67], [-3.29, 3.14, 42.67], [-3.41, 6.29, 42.67], [-1.47, 8.86, 42.67], [-3.2, 1.26, 42.67], [-1.43, 3.62, 42.67], [-9.81, 0.57, 41.08], [-0.53, 3.06, 41.08], [-9.85, 5.69, 41.08], [-0.5, 8.29, 41.08], [-0.62, 1.15, 41.08], [-9.84, 3.72, 41.08], [-0.41, 6.4, 41.08], [-9.81, 8.76, 41.08], [-1.43, 5.71, 39.49], [-3.33, 8.2, 39.48], [-1.47, 0.55, 39.49], [-3.29, 3.14, 39.48], [-3.41, 6.29, 39.48], [-1.47, 8.86, 39.48], [-3.2, 1.26, 39.49], [-1.43, 3.62, 39.48], [-9.81, 0.57, 37.89], [-0.53, 3.06, 37.89], [-9.85, 5.69, 37.89], [-0.5, 8.29, 37.89], [-0.62, 1.15, 37.89], [-9.84, 3.72, 37.89], [-0.41, 6.4, 37.89], [-9.81, 8.76, 37.89], [-1.41, 5.74, 36.23], [-3.3, 8.22, 36.31], [-1.47, 0.56, 36.3], [-3.29, 3.14, 36.33], [-3.4, 6.3, 36.28], [-1.45, 8.85, 36.28], [-3.21, 1.25, 36.26], [-1.45, 3.65, 36.34], [-9.82, 0.57, 34.63], [-0.54, 3.1, 34.78], [-9.83, 5.7, 34.73], [-0.46, 8.27, 34.71], [-0.63, 1.18, 34.73], [-9.86, 3.74, 34.81], [-0.41, 6.39, 34.53], [-9.8, 8.77, 34.78], [-1.31, 5.8, 32.77], [-3.23, 8.26, 33.09], [-1.42, 0.58, 33.1], [-3.29, 3.19, 33.19], [-3.34, 6.36, 32.97], [-1.39, 8.86, 33.06], [-3.15, 1.31, 32.99], [-1.49, 3.75, 33.2], [-9.67, 0.83, 31.33], [-0.42, 2.99, 31.91], [-9.7, 5.54, 31.71], [-0.17, 8.43, 31.67], [-0.44, 1.2, 31.68], [-9.97, 3.76, 31.87], [-11.05, 6.68, 31.17], [-9.68, 9.15, 31.89], [-6.94, 5.78, 49.25], [-8.69, 8.13, 48.67], [-7.23, 0.47, 48.8], [-8.63, 3.08, 48.75], [-8.84, 6.36, 48.96], [-7.08, 8.95, 48.87], [-8.76, 1.33, 49.15], [-7.01, 3.84, 48.88], [-4.25, 0.62, 47.58], [-6.08, 3.14, 47.44], [-4.2, 5.71, 47.49], [-6.05, 8.29, 47.44], [-6.21, 1.22, 47.45], [-4.22, 3.73, 47.43], [-5.95, 6.41, 47.57], [-4.23, 8.81, 47.39], [-6.99, 5.73, 45.92], [-8.89, 8.21, 45.8], [-7.06, 0.57, 45.84], [-8.86, 3.14, 45.81], [-8.98, 6.3, 45.85], [-7.04, 8.86, 45.84], [-8.8, 1.25, 45.91], [-7.0, 3.64, 45.82], [-4.23, 0.57, 44.27], [-6.12, 3.06, 44.27], [-4.26, 5.69, 44.27], [-6.08, 8.29, 44.27], [-6.2, 1.15, 44.27], [-4.26, 3.72, 44.27], [-5.99, 6.4, 44.27], [-4.22, 8.76, 44.27], [-7.02, 5.71, 42.67], [-8.91, 8.2, 42.67], [-7.06, 0.55, 42.67], [-8.87, 3.14, 42.67], [-9.0, 6.29, 42.67], [-7.05, 8.86, 42.67], [-8.79, 1.26, 42.67], [-7.01, 3.62, 42.67], [-4.23, 0.57, 41.08], [-6.12, 3.06, 41.08], [-4.26, 5.69, 41.08], [-6.08, 8.29, 41.08], [-6.2, 1.15, 41.08], [-4.26, 3.72, 41.08], [-5.99, 6.4, 41.08], [-4.22, 8.76, 41.08], [-7.02, 5.71, 39.49], [-8.91, 8.2, 39.48], [-7.06, 0.55, 39.49], [-8.87, 3.14, 39.48], [-9.0, 6.29, 39.48], [-7.05, 8.86, 39.48], [-8.79, 1.26, 39.49], [-7.01, 3.62, 39.48], [-4.23, 0.57, 37.89], [-6.12, 3.06, 37.89], [-4.26, 5.69, 37.89], [-6.08, 8.29, 37.89], [-6.2, 1.15, 37.89], [-4.26, 3.72, 37.89], [-5.99, 6.4, 37.89], [-4.22, 8.76, 37.89], [-7.0, 5.74, 36.25], [-8.9, 8.21, 36.34], [-7.06, 0.55, 36.32], [-8.88, 3.13, 36.34], [-8.99, 6.3, 36.31], [-7.03, 8.85, 36.32], [-8.79, 1.25, 36.27], [-7.04, 3.66, 36.36], [-4.2, 0.6, 34.61], [-6.1, 3.1, 34.84], [-4.2, 5.72, 34.67], [-6.02, 8.29, 34.78], [-6.18, 1.19, 34.79], [-4.25, 3.74, 34.78], [-5.94, 6.42, 34.6], [-4.16, 8.78, 34.7], [-6.95, 5.76, 32.96], [-8.82, 8.26, 33.26], [-7.02, 0.6, 33.2], [-8.89, 3.16, 33.26], [-8.89, 6.35, 33.18], [-7.01, 8.92, 33.25], [-8.72, 1.32, 33.08], [-7.07, 3.71, 33.28], [-4.15, 0.8, 31.27], [-5.98, 2.97, 32.03], [-4.4, 5.62, 31.58], [-5.92, 8.4, 31.87], [-6.04, 1.2, 31.77], [-4.42, 3.81, 31.84], [-5.98, 6.66, 31.29], [-4.24, 9.07, 31.72]], "relaxed_positions_A": [[-6.51, 6.62, 6.75], [-4.65, 9.56, 7.07], [-6.52, 3.11, 6.96], [-4.66, 5.0, 7.72], [-6.52, 8.6, 8.81], [-4.66, 0.26, 9.21], [-6.51, 3.7, 9.25], [-4.65, 6.84, 9.71], [-6.52, 8.84, 11.73], [-4.65, 1.55, 12.06], [-6.52, 5.1, 12.07], [-4.65, 7.04, 12.52], [-6.52, 0.53, 13.79], [-4.65, 2.48, 14.24], [-6.52, 6.02, 14.25], [-4.65, 9.02, 14.58], [-6.52, 0.72, 16.65], [-4.65, 3.72, 16.98], [-6.52, 7.27, 16.99], [-4.65, 9.21, 17.44], [-6.52, 2.7, 18.71], [-4.65, 4.64, 19.16], [-6.52, 8.19, 19.17], [-4.65, 0.9, 19.5], [-6.52, 2.89, 21.57], [-4.65, 5.89, 21.9], [-6.52, 9.43, 21.91], [-4.65, 1.09, 22.36], [-6.52, 4.87, 23.63], [-4.65, 6.81, 24.08], [-6.52, 0.07, 24.09], [-4.65, 3.07, 24.42], [-6.51, 5.07, 26.56], [-4.72, 8.12, 26.98], [-6.52, 1.28, 26.77], [-4.67, 3.22, 27.19], [-6.4, 6.95, 29.04], [-4.45, 8.83, 29.58], [-6.53, 2.19, 28.94], [-4.45, 5.2, 29.15], [-2.79, 6.62, 6.75], [-0.93, 9.56, 7.07], [-2.8, 3.11, 6.96], [-0.93, 5.0, 7.72], [-2.79, 8.6, 8.81], [-0.93, 0.26, 9.21], [-2.79, 3.7, 9.25], [-0.93, 6.84, 9.71], [-2.79, 8.84, 11.73], [-0.93, 1.55, 12.06], [-2.79, 5.1, 12.07], [-0.93, 7.04, 12.52], [-2.79, 0.53, 13.79], [-0.93, 2.48, 14.24], [-2.79, 6.02, 14.25], [-0.93, 9.02, 14.58], [-2.79, 0.72, 16.65], [-0.93, 3.72, 16.98], [-2.79, 7.27, 16.99], [-0.93, 9.21, 17.44], [-2.79, 2.7, 18.71], [-0.93, 4.64, 19.16], [-2.79, 8.19, 19.17], [-0.93, 0.9, 19.5], [-2.79, 2.89, 21.57], [-0.93, 5.89, 21.9], [-2.79, 9.43, 21.91], [-0.93, 1.09, 22.36], [-2.79, 4.87, 23.63], [-0.93, 6.81, 24.08], [-2.79, 0.07, 24.09], [-0.93, 3.07, 24.42], [-2.77, 5.02, 26.38], [-0.61, 8.06, 27.15], [-2.8, 1.24, 26.86], [-0.93, 3.22, 27.24], [-2.81, 7.03, 28.28], [-1.16, 9.11, 29.23], [-2.84, 2.22, 29.01], [-1.09, 5.01, 29.33], [-10.24, 6.62, 6.75], [-8.37, 9.56, 7.07], [-10.24, 3.11, 6.96], [-8.38, 5.0, 7.72], [-10.24, 8.6, 8.81], [-8.38, 0.26, 9.21], [-10.24, 3.7, 9.25], [-8.38, 6.84, 9.71], [-10.24, 8.84, 11.73], [-8.38, 1.55, 12.06], [-10.24, 5.1, 12.07], [-8.38, 7.04, 12.52], [-10.24, 0.53, 13.79], [-8.38, 2.48, 14.24], [-10.24, 6.02, 14.25], [-8.38, 9.02, 14.58], [-10.24, 0.72, 16.65], [-8.38, 3.72, 16.98], [-10.24, 7.27, 16.99], [-8.38, 9.21, 17.44], [-10.24, 2.7, 18.71], [-8.38, 4.64, 19.16], [-10.24, 8.19, 19.17], [-8.38, 0.9, 19.5], [-10.24, 2.89, 21.57], [-8.38, 5.89, 21.9], [-10.24, 9.43, 21.91], [-8.38, 1.09, 22.36], [-10.24, 4.87, 23.63], [-8.38, 6.81, 24.08], [-10.24, 0.07, 24.09], [-8.38, 3.07, 24.42], [-10.24, 5.06, 26.56], [-8.26, 8.01, 27.53], [-10.22, 1.26, 26.89], [-8.35, 3.27, 27.2], [-10.32, 6.84, 29.03], [-8.71, 8.79, 30.08], [-10.15, 2.36, 28.99], [-8.29, 5.14, 29.65], [-1.37, 5.77, 49.26], [-3.11, 8.12, 48.69], [-1.66, 0.46, 48.81], [-3.05, 3.06, 48.76], [-3.27, 6.35, 48.98], [-1.51, 8.94, 48.88], [-3.19, 1.31, 49.16], [-1.44, 3.83, 48.89], [-9.84, 0.61, 47.6], [-0.51, 3.13, 47.45], [-9.8, 5.7, 47.5], [-0.47, 8.27, 47.45], [-0.64, 1.21, 47.46], [-9.82, 3.71, 47.44], [-0.38, 6.4, 47.58], [-9.82, 8.8, 47.4], [-1.42, 5.71, 45.93], [-3.32, 8.2, 45.82], [-1.49, 0.55, 45.86], [-3.28, 3.13, 45.83], [-3.41, 6.28, 45.86], [-1.46, 8.85, 45.85], [-3.23, 1.24, 45.92], [-1.43, 3.63, 45.84], [-9.82, 0.56, 44.28], [-0.55, 3.05, 44.28], [-9.86, 5.68, 44.28], [-0.51, 8.27, 44.28], [-0.63, 1.14, 44.28], [-9.85, 3.7, 44.28], [-0.42, 6.39, 44.28], [-9.82, 8.75, 44.28], [-1.45, 5.7, 42.69], [-3.34, 8.19, 42.69], [-1.48, 0.54, 42.69], [-3.3, 3.13, 42.69], [-3.42, 6.28, 42.69], [-1.48, 8.85, 42.69], [-3.21, 1.25, 42.69], [-1.44, 3.61, 42.69], [-9.82, 0.56, 41.09], [-0.55, 3.05, 41.09], [-9.86, 5.68, 41.09], [-0.51, 8.27, 41.09], [-0.63, 1.14, 41.09], [-9.85, 3.7, 41.09], [-0.42, 6.39, 41.09], [-9.82, 8.75, 41.09], [-1.45, 5.7, 39.5], [-3.34, 8.19, 39.5], [-1.48, 0.54, 39.5], [-3.3, 3.13, 39.5], [-3.42, 6.28, 39.5], [-1.48, 8.85, 39.5], [-3.21, 1.25, 39.5], [-1.44, 3.61, 39.5], [-9.82, 0.56, 37.91], [-0.55, 3.05, 37.9], [-9.86, 5.68, 37.91], [-0.51, 8.27, 37.9], [-0.63, 1.14, 37.91], [-9.85, 3.7, 37.9], [-0.42, 6.39, 37.91], [-9.82, 8.75, 37.9], [-1.42, 5.73, 36.24], [-3.32, 8.21, 36.31], [-1.48, 0.54, 36.31], [-3.3, 3.12, 36.34], [-3.41, 6.3, 36.29], [-1.46, 8.83, 36.29], [-3.22, 1.23, 36.27], [-1.46, 3.65, 36.35], [-9.83, 0.58, 34.63], [-0.56, 3.1, 34.78], [-9.83, 5.69, 34.73], [-0.47, 8.26, 34.72], [-0.64, 1.17, 34.75], [-9.87, 3.73, 34.82], [-0.42, 6.38, 34.54], [-9.81, 8.77, 34.8], [-1.3, 5.81, 32.77], [-3.25, 8.26, 33.1], [-1.43, 0.57, 33.11], [-3.3, 3.18, 33.19], [-3.34, 6.35, 32.97], [-1.4, 8.86, 33.08], [-3.14, 1.3, 32.99], [-1.49, 3.75, 33.2], [-9.67, 0.85, 31.33], [-0.43, 3.0, 31.89], [-9.7, 5.55, 31.7], [-0.17, 8.42, 31.69], [-0.43, 1.2, 31.7], [-9.98, 3.76, 31.88], [-11.07, 6.68, 31.22], [-9.68, 9.14, 31.9], [-6.95, 5.77, 49.26], [-8.7, 8.12, 48.69], [-7.24, 0.46, 48.81], [-8.64, 3.06, 48.76], [-8.86, 6.35, 48.98], [-7.09, 8.94, 48.88], [-8.78, 1.31, 49.16], [-7.02, 3.83, 48.89], [-4.26, 0.61, 47.6], [-6.09, 3.13, 47.45], [-4.21, 5.7, 47.5], [-6.06, 8.27, 47.45], [-6.23, 1.21, 47.46], [-4.24, 3.71, 47.44], [-5.96, 6.4, 47.58], [-4.24, 8.8, 47.4], [-7.0, 5.71, 45.93], [-8.91, 8.2, 45.82], [-7.07, 0.55, 45.86], [-8.87, 3.13, 45.83], [-9.0, 6.28, 45.86], [-7.05, 8.85, 45.85], [-8.81, 1.24, 45.92], [-7.01, 3.63, 45.84], [-4.24, 0.56, 44.28], [-6.13, 3.05, 44.28], [-4.28, 5.68, 44.28], [-6.09, 8.27, 44.28], [-6.22, 1.14, 44.28], [-4.27, 3.7, 44.28], [-6.0, 6.39, 44.28], [-4.23, 8.75, 44.28], [-7.03, 5.7, 42.69], [-8.92, 8.19, 42.69], [-7.07, 0.54, 42.69], [-8.89, 3.13, 42.69], [-9.01, 6.28, 42.69], [-7.06, 8.85, 42.69], [-8.8, 1.25, 42.69], [-7.03, 3.61, 42.69], [-4.24, 0.56, 41.09], [-6.13, 3.05, 41.09], [-4.28, 5.68, 41.09], [-6.09, 8.27, 41.09], [-6.22, 1.14, 41.09], [-4.27, 3.7, 41.09], [-6.0, 6.39, 41.09], [-4.23, 8.75, 41.09], [-7.03, 5.7, 39.5], [-8.92, 8.19, 39.5], [-7.07, 0.54, 39.5], [-8.89, 3.13, 39.5], [-9.01, 6.28, 39.5], [-7.06, 8.85, 39.5], [-8.8, 1.25, 39.5], [-7.03, 3.61, 39.5], [-4.24, 0.56, 37.91], [-6.13, 3.05, 37.9], [-4.28, 5.68, 37.91], [-6.09, 8.27, 37.9], [-6.22, 1.14, 37.91], [-4.27, 3.7, 37.9], [-6.0, 6.39, 37.91], [-4.23, 8.75, 37.9], [-7.01, 5.74, 36.25], [-8.91, 8.2, 36.35], [-7.07, 0.53, 36.33], [-8.89, 3.12, 36.35], [-9.0, 6.29, 36.32], [-7.04, 8.83, 36.32], [-8.81, 1.23, 36.28], [-7.05, 3.66, 36.37], [-4.21, 0.6, 34.6], [-6.12, 3.09, 34.84], [-4.21, 5.7, 34.66], [-6.02, 8.28, 34.78], [-6.19, 1.18, 34.81], [-4.26, 3.72, 34.79], [-5.94, 6.4, 34.61], [-4.17, 8.78, 34.71], [-6.95, 5.76, 32.95], [-8.82, 8.25, 33.28], [-7.03, 0.58, 33.22], [-8.89, 3.16, 33.26], [-8.88, 6.34, 33.2], [-7.02, 8.91, 33.26], [-8.73, 1.32, 33.08], [-7.08, 3.71, 33.29], [-4.15, 0.81, 31.27], [-5.99, 2.96, 32.02], [-4.4, 5.62, 31.57], [-5.97, 8.41, 31.82], [-6.02, 1.18, 31.8], [-4.44, 3.82, 31.86], [-5.99, 6.66, 31.28], [-4.26, 9.06, 31.72]], "largest_force_eV_per_A": 0.07}, "run_times": ["structure search with the learned potential PET-MAD and D3 (312 atoms): 819 s on 16 vCPUs (AMD EPYC).", "r²SCAN+rVV10 potentials and edges of a bulk crystal in our DFT code, 2 runs (8 atoms): 4 to 6 s each on 16 vCPUs (AMD EPYC).", "HSE06 band edges of a bulk crystal in our DFT code, 2 runs (8 atoms): 8 to 15 s each on 16 vCPUs (AMD EPYC).", "r²SCAN+rVV10 relaxation of a slab in our DFT code, 3 runs (120 to 312 atoms): 133 to 3,600 s each on 16 vCPUs (AMD EPYC, Intel Xeon).", "r²SCAN+rVV10 single point of a slab in our DFT code, 3 runs (120 to 312 atoms): 34 to 795 s each on 16 vCPUs (AMD EPYC, Intel Xeon)."]}